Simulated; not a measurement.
{"formula": "Fe2Bi3", "space_group": "R-3c", "property": "orbital make-up of the electronic states", "method": {"name": "r²SCAN, with Löwdin's projections of the states", "program": "our DFT code", "known_error": "In our tests on 61 crystals, our DFT code and VASP agreed within 0.05 eV on a centre and 1 point on a share nine times in ten, but another choice of orbitals often changes a share by 10 to 60% of itself, and typically moves a centre by 0.1 eV, or by 0.3 for an early metal's d and 0.7 for a metal's p."}, "notes": ["Our DFT code projects the states on free atoms' orbitals, made orthogonal by Löwdin's method, and our own script averages over energy, so counts and shares are approximate.", "A shell's centre is the mean energy of the middle 80% of its filled states, over all its element's atoms, and its marks are the means around their 10% and 90% points. Its count includes its share of the bonds, so a formally empty shell has one too.", "Energies are from the Fermi level, and states are counted down to −12 eV, or −17 for Bi 6s and Bi 6p. A shell may have gaps between its marks, so its centre is a mean and needn't be a level. Weight in a distant band can pull a mark far out, and the centre too.", "Densities of states are of both spins, and are converged to about 5%, except beside narrow peaks and in dips. Those at the Fermi level are averaged over about 0.1 eV, so beside a steep edge they take in its tail.", "The rest of the states lies in shells that aren't named, such as most elements' outer s, or in no orbital, as between the atoms. Most metals' empty p shells aren't projected on, so their neighbours' counts and shares take in part of that weight.", "These states are calculated without spin–orbit coupling, which would split Bi 6p.", "The remaining notes are on the crystal's structure and ground state.", "r²SCAN can give a metal moments that are too large, or that the real one lacks, and can choose the wrong order."], "structure": {"cell": {"a": 7.046, "c": 16.691}, "sites": [["Fe", "12c", 0, 0, 0.1756], ["Bi", "18e", 0.353, 0, 0.25]], "relaxed_in": "r²SCAN", "starting_structure": "a guess, made by putting other elements into a known structure and scaling its cell"}, "values": {"filled_shells": {"Fe 3d": {"electrons_per_atom": 6.7, "centre_eV": -2.93, "lower_mark_eV": -4.4, "upper_mark_eV": -0.8}, "Bi 6s": {"electrons_per_atom": 1.9, "centre_eV": -11.17, "lower_mark_eV": -12.4, "upper_mark_eV": -7.1}, "Bi 6p": {"electrons_per_atom": 3.4, "centre_eV": -2.97, "lower_mark_eV": -5.7, "upper_mark_eV": -0.8}}, "states_at_the_fermi_level_per_eV_per_atom": 0.55, "mean_states_per_eV_per_atom_in_ranges_from_the_fermi_level": {"−1.5 to 0 eV": 0.72, "−0.3 to 0 eV": 0.47, "0 to 0.3 eV": 0.66, "0 to 1.5 eV": 0.89}, "shares_at_the_fermi_level_percent": {"Fe 3d": 59, "Bi 6p": 32, "Bi 6s": 2, "the rest": 7}, "states_at_the_fermi_level_per_eV_per_atom_of_its_element": {"Fe 3d": 0.81, "Bi 6s": 0.021, "Bi 6p": 0.29}}, "ground_state": {"method": "r²SCAN", "program": "our DFT code", "energy_above_hull_meV_per_atom": 324, "magnetic_order": "antiferromagnetic"}, "notes_on_the_results": {"notes": ["Within 1.5 eV of the Fermi level the density of states, per eV and atom and averaged over about 0.1 eV, is highest (1.17) at +1.25 eV. Within 1.5 eV of the Fermi level it is lowest (0.45) at −0.20 eV."]}, "run_times": {"this_property": ["Our DFT code, r²SCAN single point with density of states (10 atoms, 6×6×6 k-mesh, 12×12×12 k-mesh for the density of states, spin-polarised): 99 s on 16 vCPUs (AMD EPYC)."]}}